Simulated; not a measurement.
{"formula": "Hf2Rh5Pt", "space_group": "Pbam", "property": "Bader charges", "method": {"name": "r²SCAN, with Bader's analysis of the density", "program": "our DFT code", "known_error": "In our tests on over 100 crystals, our DFT code's and VASP's mean charges of an element differed by 0.01 e in the median, and by about 0.3 e at most, in perchlorates, where our DFT code's match a calculation with all the electrons."}, "notes": ["A Bader charge is not an oxidation state: in a salt it's usually smaller, and in an alloy it also counts how the atoms share the space.", "Our own script averages the atoms' charges, and gives any maximum of the density on a bond between two like atoms of a non-metal or metalloid to those atoms.", "Electrons between the atoms, as in an electride, count as an atom's unless the density has a maximum there.", "The values leave out spin–orbit coupling."], "values": {"mean_charges_e": {"Hf": 1.82, "Rh": -0.55, "Pt": -0.91}, "mean_basin_volumes_Å3": {"Hf": 11.6, "Rh": 16.0, "Pt": 18.2}}, "structure": {"cell": {"a": 5.542, "b": 11.094, "c": 3.944}, "sites": [["Hf", "4g", 0.2434, 0.1272, 0], ["Rh", "2b", 0, 0, 0.5], ["Rh", "4g", 0.2477, 0.3746, 0], ["Rh", "4h", 0.0041, 0.7506, 0.5], ["Pt", "2d", 0, 0.5, 0.5]], "relaxed_in": "r²SCAN", "starting_structure": "a guess, made by putting other elements into another crystal's structure, and relaxing or resizing it with learned potentials"}, "ground_state": {"method": "r²SCAN", "program": "our DFT code", "energy_above_hull_meV_per_atom": 0, "magnetic_order": "none"}, "run_times": {"this_property": ["Our DFT code, r²SCAN single point with Bader charges (16 atoms, 378 k-points): 29 s on 16 vCPUs (AMD EPYC)."]}}